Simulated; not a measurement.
{"reaction": "Si(CH3)2(N(CH3)2)2 + SiH3OH → Si(CH3)2(OSiH3)(N(CH3)2) + HN(CH3)2", "site": "SiH3OH stands for a lone silanol, in its smallest model. The surface is silica.", "what": "Exchange. It breaks Si–N and H–O, and makes Si–O and H–N.", "about": "In area-selective deposition, unwanted growth often starts at a few sites or flaws of the surface that should stay bare. This is one first reaction at such a site, of a precursor, a fragment of one, an inhibitor, a co-reactant or a by-product. The second reactant is a small molecule that stands for one site of a surface, and its other groups only cap the bonds that would go on into the solid. It's free in the gas, so it lacks the solid's stiffness, crowding and neighbouring sites, and a cap that bends round and binds can set a value or a trend. Each molecule is taken as a monomer, though some dimerise, as many of Al's do. The entropies and rates are those of two free molecules, so they don't give a chance of sticking to a surface. The reaction was listed by rule, so the same pair may react faster in another way, and its molecules may never have been made. A complex may be held by a cap, and needn't be the lowest. Formulas show which atoms were joined at the start, and no multiple bonds.", "method": {"program": "PySCF 2.15.1, in Gaussian basis sets with density fitting. Elements beyond Kr have scalar-relativistic core potentials, and lighter ones no relativity.", "search": "The learned potential OrbMol-v2 searched each molecule's shapes, conformers and spins. It sought the path from random guesses with the bonds half made, and by drawing the free molecules together, and followed each saddle down on both sides. Isomers of one complex are taken to interconvert freely.", "structures": "The lowest few forms of each molecule and the lowest path's saddles were relaxed in ωB97X-D3(BJ), in def2-TZVP with def2-SVP on C and H. So were that path's intermediates, and the reactants' complex and the deepest one where the potential binds them by over 34 kJ/mol, in one whole spin. That functional also gave the harmonic vibrations (by finite differences), the dipoles, the Mayer bond orders and the Hirshfeld charges, whose free atoms are spherical, spin-restricted Hartree–Fock ones.", "energies": "Single points on those structures in def2-TZVPD, with no counterpoise correction. ωB97M-V is the main method, and each molecule has the spin that is lowest in it. Open shells are unrestricted, and so is a singlet saddle, pair's complex or molecule with a partly filled d shell, where ωB97X-D3(BJ) finds that lower. Those states were tested for stability only in that functional, from which the others start. The d⁰ molecules of Cr, Ru and Os were tested too, unless a doubt says otherwise, but are taken as open shells only where all four functionals prefer that by 8 kJ/mol or more, since exact exchange favours it. Other singlet molecules are restricted and untested. r²SCAN has no exact exchange, and usually puts barriers too low. Spin–orbit coupling is left out, but for the levels of free O, OH and halogen atoms, which are from separate first-order PBE0 runs in our DFT code.", "thermal_terms": "Ideal gases at 1 bar, of rigid rotors with unscaled harmonic vibrations, each in one conformer. The entropy of modes under about 100 cm⁻¹ is damped by Grimme's formula. All the methods share these terms.", "rates": "Transition-state theory from the free reactants over each saddle, with Eckart's tunnelling. That is in series with their meeting, as hard spheres 5 Å across, and with the products' parting, by detailed balance with such a meeting (or for a single product, with its falling apart at kT/h). They're forward rates, in the limit of high pressure, with any complex in a steady state. An error of 10 kJ/mol changes one eightfold at 300 °C. The shared entropies' error can be tenfold too, and isn't in the spread."}, "known_errors": ["Against measurements on small molecules, ωB97M-V missed three of our five marks. Its reaction enthalpies are off by 7 kJ/mol on average (8%) in 27 cases with no transition metal, which passed, and by 20 (24%) in 14 with one, which missed. Its 16 rates of abstraction are off threefold on average, which passed. Its 12 other rates are off twentyfold, and their changes between like cases by 106%, which missed. The worst are its only two of transition metals: Ti(NMe2)4 with NH3 is ten million times too slow, for no known reason, and Fe(CO)4 with H2, which changes spin, 20,000 times too fast. Its 20 activation energies are off by 7 kJ/mol (42%), which missed. In that order CCSD(T), which lacks that Ti case, is off by 6%, 16%, elevenfold, eightfold and 21%. Four more cases have no calculated rate. Nearly all the rates are of silanes and germanes, and none is of Mo, W, Ru, Rh or Ir, nor of an exchange between centres, a silylation, an addition to an oxo or a transfer of O.", "In 47 random cases with a rate, most of them small, a separate search from other random starts gave one over ten times higher in 1 (2%), by 300,000 times, and over ten times lower in 2.", "DFT refines only the potential's lowest saddle for a stage, unless that fails. ", "No site's model was checked against a measurement on a surface. So a small difference between two sites may be chance."], "molecules": {"Si(CH3)2(N(CH3)2)2": {"spin": "singlet", "reacting_bonds": ["Si–N 1.73 Å, order 1.09"], "charges_e": ["Si +0.43"], "dipole_D": 0.1, "symmetry_number": 2}, "SiH3OH": {"spin": "singlet", "reacting_bonds": ["H–O 0.96 Å, order 0.94"], "dipole_D": 1.35, "symmetry_number": 1}, "Si(CH3)2(OSiH3)(N(CH3)2)": {"spin": "singlet", "reacting_bonds": ["Si–O 1.66 Å, order 1.07"], "charges_e": ["Si +0.46"], "dipole_D": 1.45, "symmetry_number": 1}, "HN(CH3)2": {"spin": "singlet", "reacting_bonds": ["H–N 1.01 Å, order 0.98"], "dipole_D": 1.07, "symmetry_number": 1}}, "reaction_enthalpy_at_298_K_kJ_mol": {"ωB97M-V": -66.2, "PW6B95-D3(BJ)": -68.6, "PBE0-D3(BJ)": -64.1, "r²SCAN-D4": -68.3, "range": "4.5 kJ/mol, 7% of their mean size", "signs": "agree"}, "of_which_zero_point_kJ_mol": 5.5, "reaction_entropy_at_298_K_J_mol_K": 10.3, "ωB97M-V_reaction_free_energy_at_1_bar_kJ_mol": {"100 °C": -69.9, "200 °C": -70.6, "300 °C": -71.1, "400 °C": -71.5}, "paths": [{"whole_spin": "singlet", "tries": 176, "path": "The lowest found. A lower one may exist.", "stages": [{"saddle_between": "the reactants' complex and the products' complex, by descents on the potential, whose saddle is like this one", "imaginary_mode_cm-1": "132i", "enthalpy_over_the_free_reactants_at_298_K_kJ_mol": {"ωB97M-V": 41.5, "PW6B95-D3(BJ)": 42.6, "PBE0-D3(BJ)": 41.9, "r²SCAN-D4": 38.9, "range": "3.7 kJ/mol, 9% of their mean size", "signs": "agree"}, "of_which_zero_point_kJ_mol": 12.0, "entropy_at_298_K_J_mol_K": -189.5, "parting": ["Si–N 1.90 Å, order 0.74", "H–O 1.52 Å, order 0.20"], "forming": ["Si–O 2.38 Å, order 0.28", "H–N 1.07 Å, order 0.79"], "charge_on_the_first_reactants_atoms_e": 0.37, "structure_Å": "C 0.00 0.00 0.00; H 0.59 0.63 0.68; H -0.92 0.53 -0.26; H 0.58 -0.19 -0.91; N -0.34 -1.27 0.65; C 0.87 -2.02 1.05; H 1.52 -1.38 1.66; H 0.57 -2.89 1.65; H 1.42 -2.35 0.17; Si -1.59 -2.33 -0.32; C -1.83 -4.05 0.35; H -1.10 -4.31 1.13; H -2.82 -4.09 0.82; H -1.78 -4.80 -0.45; C -3.10 -1.34 -0.80; H -3.09 -0.32 -0.39; H -3.25 -1.29 -1.89; H -3.97 -1.84 -0.35; N -0.69 -2.55 -1.81; C -0.68 -1.62 -2.91; H -1.01 -2.10 -3.85; H 0.33 -1.21 -3.10; H -1.35 -0.76 -2.72; C 0.25 -3.64 -2.02; H -0.02 -4.23 -2.92; H 1.28 -3.27 -2.17; H 0.26 -4.32 -1.17; O -2.33 -1.77 1.87; H -1.00 -1.16 1.48; Si -3.77 -1.72 2.58; H -4.52 -0.44 2.31; H -4.67 -2.82 2.10; H -3.70 -1.84 4.07"}], "lowest_complexes_found": [{"what": "the reactants' complex", "enthalpy_over_the_free_reactants_at_298_K_kJ_mol": {"ωB97M-V": -35.9, "PW6B95-D3(BJ)": -32.9, "PBE0-D3(BJ)": -38.2, "r²SCAN-D4": -39.3, "range": "6.4 kJ/mol, 17% of their mean size", "signs": "agree"}, "entropy_at_298_K_J_mol_K": -161.6, "parting": ["Si–N 1.77 Å, order 0.93", "H–O 0.99 Å, order 0.85"], "forming": ["Si–O 3.68 Å, order 0.03", "H–N 1.77 Å, order 0.09"], "charge_on_the_first_reactants_atoms_e": 0.15}]}], "rates": {"°C": [100, 200, 300, 400], "log10_rate_constant_cm3_per_molecule_and_s": {"ωB97M-V": [-22.2, -20.8, -19.9, -19.3], "PW6B95-D3(BJ)": [-22.3, -20.9, -20.0, -19.4], "PBE0-D3(BJ)": [-22.2, -20.9, -20.0, -19.3], "r²SCAN-D4": [-21.8, -20.5, -19.7, -19.1], "range": [0.5, 0.4, 0.3, 0.3]}, "ωB97M-V_log10_chance_per_collision": [-12.7, -11.4, -10.6, -10.0], "ωB97M-V_limited_at_300_°C_by": "a saddle", "ωB97M-V_tunnelling_factor_at_the_highest_saddle": [1.0, 1.0, 1.0, 1.0]}, "doubts": ["Some of these results are doubtful; see the notes after them."], "notes_on_the_results": {"doubts": ["On the potential the singlet saddle's descent towards the products stops in a strained form, about 84 kJ/mol over them. The way between the two wasn't sought, so the barrier may be higher."]}, "run_times": ["search over shapes, conformers and spins, with the learned potential OrbMol-v2 (27 atoms): 131 s on 16 vCPUs (AMD EPYC).", "ωB97X-D3(BJ) relaxations and vibrations, and single points in four functionals, in PySCF, 2 runs (23 to 27 atoms): 1,596 to 2,065 s each on 8 vCPUs (AMD EPYC).", "search over shapes, conformers and spins, with the learned potential OrbMol-v2, 3 runs (6 to 23 atoms): 14 to 135 s each on 4 vCPUs (AMD EPYC).", "ωB97X-D3(BJ) relaxations and vibrations, and single points in four functionals, in PySCF, 2 runs (6 to 10 atoms): 55 to 95 s each on 4 vCPUs (AMD EPYC).", "search for a reaction's path, with the learned potential OrbMol-v2, 2 runs (33 atoms): 1,565 to 1,874 s each on 16 vCPUs (AMD EPYC).", "ωB97X-D3(BJ) saddle search and vibrations, and single points in four functionals, in PySCF (33 atoms): 3,803 s on 16 vCPUs (AMD EPYC).", "ωB97X-D3(BJ) relaxation of a complex, its vibrations, and single points in four functionals, in PySCF (33 atoms): 5,547 s on 16 vCPUs (Intel Xeon)."]}